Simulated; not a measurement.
{"subject": "Segregation of Al to the Σ7 (21-30)[0001] symmetric tilt boundary of Ru (hcp)", "series": ["Guests at the Σ7 (21-30)[0001] symmetric tilt boundary of Ru (hcp), in which the guest changes", "Al at the grain boundaries of Ru (hcp), in which the boundary changes", "Al at the Σ7 (21-30)[0001] symmetric tilt boundary of hcp metals, in which the host changes"], "method": "Plane-wave PAW r²SCAN, at a cutoff of 450 eV, with no spin–orbit coupling, zero-point energy or entropy. The periodic cell has 108 sites and one guest for every 0.61 nm² of the boundary, 8.3 Å from its images. Its size is fixed, and its second boundary, whose atoms are held, is 12.2 Å away. The learned potential PET-MAD proposed forms at the boundary from 31 starts. r²SCAN relaxed 6 of those forms, mostly the likeliest to be lowest. The perfect crystal, in a cell of 96 sites, was searched likewise. The starts had the guest both on sites and in holes, and an atom that it replaces goes to the perfect crystal. A guest beside a vacancy wasn't tried, and a large one may lie lower there. Relaxations ran to 0.015 eV/Å, looser than the program's default, on 6 k-points with a Gaussian smearing of 0.25 eV. Each energy is a single point on 39 k-points, at a smearing of 0.15 eV, with a search for lower electronic states, extrapolated to no smearing. In those the program solves a few k-points and interpolates to the rest, which isn't its default, and the search's trials take a coarser mesh. The other cells' meshes are about as dense. The other methods are such single points on r²SCAN's lowest structures, scaled to their own volume of Ru: PBEsol (360 eV, lengths × 0.9954) and RPBE (360 eV, lengths × 1.0116). Neighbours are an element's atoms up to 1.25 times as far as its nearest. A segregation energy is a form's energy less that of the guest's lowest form in the perfect crystal, so a negative one means that the boundary binds it. Whether the guest would dissolve or precipitate isn't tested.", "known_errors": "In our tests on 14 cases in metals, twice the area moved the lowest segregation energy by 0.04 eV on average (6% of the mean size, and at most 0.20 eV), and the change in the work of separation by 0.05 eV on average (5% of the mean size, and at most 0.39 eV). Harder searches on other potentials found a form over 0.05 eV lower, in the bulk or at the boundary, in none of 40 random cases, and on the faces in 1 of 40.", "lab_check": "This sort missed its lab check, of segregation energies in metals. Differences between guests' enthalpies in one metal were off by 0.43 eV, or 139% of their measured size. The median of three of our higher-energy boundaries stood for a polycrystal. Ours is the lowest site's energy at 0 K, while a measurement is made hot, and averages over many sites.", "clean_boundary": {"method": "r²SCAN", "crystal": "hcp", "sigma": 7, "disorientation_deg": 21.79, "energy_J_m2": 1.841, "excess_volume_A": 0.29, "work_of_separation_J_m2": 5.22, "roomiest_hole_radius_A": 2.02, "roomiest_hole_radius_in_the_bulk_A": 1.89, "repeat_in_coincidence_cells": 1, "found_by": "A search of 1,330 trials on interatomic potentials, ranked by the learned PET-MAD, varied the grains' slide, the boundary's number of atoms and its repeat, at the crystal's composition. r²SCAN relaxed the lowest candidates, and this is the lowest of those that ended soundly, or the simplest that ties with it."}, "in_the_perfect_crystal": [{"form": "in place of Ru", "r²SCAN": {"site_without_the_guest": {"neighbours": "12 Ru at a mean 2.67 Å", "Voronoi_volume_A3": 13.5}, "guest_to_neighbours_A": {"Ru": [2.67, 2.67, 2.67, 2.67, 2.67, 2.67, 2.72, 2.72, 2.72, 2.72, 2.72, 2.72]}, "guest_Voronoi_volume_A3": 13.8, "largest_move_of_the_host_A": 0.03, "guest_Bader_charge_e": 2.05}}], "at_the_boundary": [{"form": "in place of Ru, 1.0 Å from the plane (the roomiest site)", "such_places_per_nm2": 3.28, "r²SCAN": {"site_without_the_guest": {"neighbours": "13 Ru at a mean 2.87 Å", "Voronoi_volume_A3": 16.5}, "guest_off_that_site_A": 0.32, "guest_to_neighbours_A": {"Ru": [2.66, 2.69, 2.71, 2.82, 2.83, 2.89, 2.89, 2.92, 2.92, 3.0, 3.0, 3.21, 3.32]}, "guest_Voronoi_volume_A3": 16.8, "largest_move_of_the_host_A": 0.08, "guest_Bader_charge_e": 1.72, "segregation_energy_eV": -0.75}}, {"form": "in place of Ru, 1.8 Å from the plane (the tightest site)", "such_places_per_nm2": 3.28, "r²SCAN": {"site_without_the_guest": {"neighbours": "11 Ru at a mean 2.64 Å", "Voronoi_volume_A3": 13.3}, "guest_to_neighbours_A": {"Ru": [2.39, 2.5, 2.56, 2.6, 2.6, 2.66, 2.71, 2.72, 2.83, 2.83, 2.88]}, "guest_Voronoi_volume_A3": 13.6, "largest_move_of_the_host_A": 0.1, "guest_Bader_charge_e": 2.06, "segregation_energy_eV": -0.7}}, {"form": "in place of Ru, 0.6 Å from the plane", "such_places_per_nm2": 3.28, "r²SCAN": {"site_without_the_guest": {"neighbours": "9 Ru at a mean 2.61 Å", "Voronoi_volume_A3": 14.0}, "guest_to_neighbours_A": {"Ru": [2.38, 2.45, 2.53, 2.61, 2.61, 2.63, 2.65, 2.65, 2.77]}, "guest_Voronoi_volume_A3": 13.9, "largest_move_of_the_host_A": 0.11, "guest_Bader_charge_e": 2.05, "segregation_energy_eV": -0.7}}, {"form": "in place of Ru, 0.6 Å from the plane", "such_places_per_nm2": 3.28, "r²SCAN": {"site_without_the_guest": {"neighbours": "11 Ru at a mean 2.63 Å", "Voronoi_volume_A3": 13.4}, "guest_to_neighbours_A": {"Ru": [2.53, 2.56, 2.61, 2.66, 2.67, 2.68, 2.68, 2.69, 2.69, 2.69, 2.69]}, "guest_Voronoi_volume_A3": 13.6, "largest_move_of_the_host_A": 0.12, "guest_Bader_charge_e": 2.05}}, {"form": "in place of Ru, 2.7 Å from the plane", "such_places_per_nm2": 3.28, "r²SCAN": {"site_without_the_guest": {"neighbours": "11 Ru at a mean 2.69 Å", "Voronoi_volume_A3": 14.5}, "guest_to_neighbours_A": {"Ru": [2.64, 2.65, 2.71, 2.71, 2.72, 2.72, 2.73, 2.73, 2.75, 2.89, 2.93]}, "guest_Voronoi_volume_A3": 15.2, "largest_move_of_the_host_A": 0.1, "guest_Bader_charge_e": 1.92}}, {"form": "in place of Ru, 1.1 Å from the plane", "such_places_per_nm2": 3.28, "r²SCAN": {"site_without_the_guest": {"neighbours": "9 Ru at a mean 2.69 Å", "Voronoi_volume_A3": 15.2}, "guest_to_neighbours_A": {"Ru": [2.48, 2.58, 2.58, 2.65, 2.7, 2.8, 2.8, 2.94, 2.94, 2.97]}, "guest_Voronoi_volume_A3": 15.3, "largest_move_of_the_host_A": 0.17, "guest_Bader_charge_e": 1.84}}], "lowest_form": {"segregation_energy_eV": {"r²SCAN": -0.75, "PBEsol": -0.84, "RPBE": -0.72}, "agreement": "The methods agree on the sign. In r²SCAN, PBEsol and RPBE the boundary binds the guest. They span 0.12 eV, or 14% of the largest."}, "cohesion": {"method": "The cell is parted at the weakest cut that was found for the clean boundary (others may be as weak) by 13 Å of vacuum, with a dipole correction, and relaxed. The change in the work of separation is the guest's energy on the faces less that in its lowest form at the boundary (Rice and Wang's measure), so a positive one strengthens it and a negative one embrittles it. This is ideal brittle parting, with no plasticity, and it matters only as far as the guest gathers there. r²SCAN relaxed 4 of the potential's forms on the faces. Some places that would also draw an added Ru atom out of the perfect crystal aren't counted for an added guest.", "lab_check": "This sort passed its lab check, of the sign of a guest's effect on cohesion in metals. Most of those measurements are loose, and the size of the change is unchecked.", "doubts": ["Some of these results are doubtful; see the notes after them."], "with_the_guest_in_its_lowest_form_on_or_just_under_either_face": {"form": "in place of Ru, in the outermost plane of a face", "r²SCAN": {"site_without_the_guest": {"neighbours": "7 Ru at a mean 2.62 Å"}, "guest_to_neighbours_A": {"Ru": [2.6, 2.6, 2.62, 2.63, 2.64, 2.64, 2.7]}, "largest_move_of_the_host_A": 0.07, "guest_Bader_charge_e": 1.52, "change_in_work_function_eV": 0.03, "segregation_energy_eV": -1.4}, "change_in_work_of_separation_eV_per_guest": {"r²SCAN": -0.65, "PBEsol": -0.85, "RPBE": -0.62}, "at_this_coverage": {"r²SCAN": {"J_m2": -0.17, "percent_of_the_clean_work": -3.3}}, "agreement": "The methods agree on the sign. In r²SCAN, PBEsol and RPBE it lowers the work of separation of the boundary. They span 0.23 eV, or 27% of the largest."}, "with_the_guest_left_where_that_cut_finds_it": {"form": "in place of Ru, 0.8 Å beneath the outermost plane of a face, though open to the vacuum", "r²SCAN": {"site_without_the_guest": {"neighbours": "8 Ru at a mean 2.63 Å"}, "guest_to_neighbours_A": {"Ru": [2.61, 2.61, 2.64, 2.66, 2.66, 2.67, 2.7, 2.75]}, "largest_move_of_the_host_A": 0.05, "guest_Bader_charge_e": 1.7, "change_in_work_function_eV": -0.05, "segregation_energy_eV": -1.12}, "change_in_work_of_separation_eV_per_guest": {"r²SCAN": -0.37, "PBEsol": -0.34, "RPBE": -0.26}, "at_this_coverage": {"r²SCAN": {"J_m2": -0.1, "percent_of_the_clean_work": -1.9}}, "agreement": "The methods agree on the sign. In r²SCAN, PBEsol and RPBE it lowers the work of this parting, which isn't the easiest. They span 0.11 eV, or 30% of the largest."}, "notes_on_the_results": {"doubts": ["In r²SCAN, PBEsol and RPBE, on the faces, the cell without the guest is magnetic, which may be an artefact."]}}, "structure": {"about": "The lowest form at the boundary, relaxed in r²SCAN, in Å, from the guest outwards. The boundary is normal to z.", "cell": [[4.262, 7.154, 0.0], [-4.262, 7.154, 0.0], [0.0, 0.0, 24.483]], "atoms": "Al 0.00 0.00 0.00; Ru 0.00 -2.65 -0.12; Ru 0.00 2.32 1.36; Ru 0.00 2.22 -1.56; Ru 2.15 0.82 1.64; Ru -2.15 0.82 1.64; Ru -2.15 0.71 -1.79; Ru 2.15 0.71 -1.79; Ru -2.15 -1.66 1.08; Ru 2.15 -1.66 1.08; Ru 2.14 -1.63 -1.32; Ru -2.15 -1.63 -1.32; Ru 0.00 0.28 3.20; Ru 0.00 -2.24 2.45; Ru 0.00 0.20 -3.42; Ru 0.00 -2.32 -2.66; Ru -2.12 2.85 -0.11; Ru 2.12 2.85 -0.11; Ru 2.14 -1.21 3.60; Ru -2.14 -1.21 3.60; Ru 0.00 4.44 -0.15; Ru -2.13 -1.31 -3.85; Ru 2.13 -1.31 -3.85; Ru 2.13 3.37 2.60; Ru -2.13 3.37 2.60; Ru -2.14 3.27 -2.80; Ru 2.14 3.27 -2.80; Ru 0.00 2.85 4.07; Ru 0.00 -4.80 1.36; Ru 2.14 1.32 4.33; Ru -2.14 1.32 4.33; Ru 0.00 2.77 -4.28; Ru 0.00 -4.93 -1.52; Ru 2.13 1.25 -4.55; Ru -2.13 1.25 -4.55; Ru 0.00 -1.73 5.05; Ru 0.00 4.90 2.43; Ru 0.00 4.82 -2.68; Ru 0.00 -1.83 -5.28; Ru 0.00 0.81 5.80; Ru 0.00 -4.28 4.06; Ru 0.00 0.72 -6.03; Ru 0.00 -4.37 -4.27; Ru -2.13 -3.27 5.29; Ru 2.13 -3.27 5.29; Ru 2.13 -0.72 6.23; Ru -2.14 -0.72 6.23; Ru 2.13 -3.36 -5.51; Ru -2.13 -3.36 -5.51; Ru 2.13 -0.81 -6.44; Ru -2.13 -0.81 -6.44; Ru 0.00 7.03 0.28; Ru 0.00 5.43 5.05; Ru 0.00 5.33 -5.28; Ru 2.13 1.83 6.97; Ru -2.13 1.83 6.97; Ru 0.00 -6.85 3.13; Ru 0.00 3.36 6.75; Ru 0.00 3.26 -6.97; Ru 2.13 1.73 -7.21; Ru -2.13 1.73 -7.21; Ru 0.00 -3.80 6.75; Ru 0.00 -6.95 -3.41; Ru 0.00 -1.25 7.70; Ru 0.00 -3.89 -6.97; Ru 0.00 -1.32 -7.92; Ru 0.00 1.31 8.40; Ru 0.00 -6.35 5.82; Ru 2.13 -2.77 7.97; Ru -2.13 -2.77 7.97; Ru 0.00 1.21 -8.66; Ru 0.00 -6.44 -6.03; Ru 2.13 -2.86 -8.18; Ru -2.13 -2.86 -8.18; Ru 2.13 -0.20 8.85; Ru -2.13 -0.20 8.85; Ru -2.13 -0.31 -9.12; Ru 2.13 -0.31 -9.12; Ru 0.00 5.91 7.70; Ru 0.00 5.83 -7.92; Ru 0.00 -3.26 9.46; Ru 2.13 2.32 9.57; Ru -2.13 2.32 9.57; Ru 0.00 -3.37 -9.65; Ru 0.00 3.90 9.45; Ru 0.00 -5.84 8.40; Ru 2.13 2.23 -9.82; Ru -2.13 2.23 -9.82; Ru 0.00 3.78 -9.65; Ru 0.00 -0.71 10.48; Ru 0.00 -5.95 -8.66; Ru 0.00 -0.86 -10.61; Ru 0.00 1.65 10.93; Ru 2.13 -2.17 10.73; Ru -2.13 -2.17 10.73; Ru 0.00 1.68 -11.17; Ru 2.13 -2.34 -10.88; Ru -2.13 -2.34 -10.88; Ru 2.13 0.12 -11.96; Ru -2.13 0.13 -11.96; Ru 0.00 -5.50 10.93; Ru 0.00 6.44 10.48; Ru 0.00 6.30 -10.61; Ru 0.00 -5.47 -11.17; Ru 0.00 -2.85 12.13; Ru 2.13 2.71 12.10; Ru -2.13 2.71 12.10; Ru 0.00 4.31 12.13"}, "run_times": ["relaxations with the learned potential PET-MAD, which propose the guest's sites, 3 runs (96 to 108 atoms): 82 to 134 s each on 16 vCPUs (AMD EPYC).", "r²SCAN relaxation, 11 runs (96 to 108 atoms): 79 to 445 s each on 8 vCPUs (AMD EPYC).", "r²SCAN single point, with a search for lower electronic states, in the DFT code, 2 runs (96 atoms): 659 to 691 s each on 8 vCPUs (AMD EPYC).", "PBEsol stresses of the perfect crystal, for its lattice, in the DFT code (2 atoms): 13 s on 16 vCPUs (AMD EPYC).", "PBEsol single point, with a search for lower electronic states, in the DFT code, 4 runs (96 to 108 atoms): 295 to 519 s each on 8 vCPUs (AMD EPYC).", "RPBE stresses of the perfect crystal, for its lattice, in the DFT code (2 atoms): 13 s on 16 vCPUs (AMD EPYC).", "RPBE single point, with a search for lower electronic states, in the DFT code, 4 runs (96 to 108 atoms): 255 to 599 s each on 8 vCPUs (AMD EPYC).", "r²SCAN single point, with a search for lower electronic states, in the DFT code, 10 runs (108 atoms): 35 to 146 s each on one H200.", "r²SCAN relaxation, in which at least one calculation stopped for want of memory: 272 s on 8 vCPUs (AMD EPYC).", "r²SCAN relaxation (108 atoms): 410 s on 16 vCPUs (AMD EPYC).", "r²SCAN relaxation, 4 runs (108 atoms): 23 to 28 s each on one H200.", "r²SCAN relaxation (108 atoms): 30 s on one H100.", "r²SCAN single point, with a search for lower electronic states, in the DFT code (108 atoms): 140 s on one H100.", "PBEsol single point, with a search for lower electronic states, in the DFT code (108 atoms): 61 s on one H100.", "PBEsol single point, with a search for lower electronic states, in the DFT code, 2 runs (108 atoms): 55 to 59 s each on one H200.", "RPBE single point, with a search for lower electronic states, in the DFT code (108 atoms): 61 s on one H100.", "RPBE single point, with a search for lower electronic states, in the DFT code, 2 runs (108 atoms): 53 to 56 s each on one H200."]}